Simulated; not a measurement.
{"series": "Thermal ALD from MoOCl4 and HCOOH", "what_changes": "the film or its face", "about": "These values are gathered from the members' own records, and the series may have further members that aren't given here. A pair of members is compared in the methods that have both. The methods disagree on it if two put it in opposite orders, each by more than any stated margin, and it's otherwise too close to tell if one is within that margin. Signs are counted likewise. A percentage is null where the mean size is within the margin. Agreement between methods doesn't show that they're right.", "quantities": [{"quantity": "the width of the film's window of self-limited growth up to 400 °C, in K (25 for each temperature in it)", "methods_and_checks": ["Our own mean-field simulations of thermal ALD on one face of the film, every 25 °C from 50 to 650 °C, with rate constants from plane-wave DFT: rev-vdW-DF2's structures and vibrations, and each functional's single points. Doses are 10 Pa of the precursor for 2 s and 100 Pa of each co-reactant for 10 s. optB88-vdW is close kin to rev-vdW-DF2, and RPBE has no dispersion, which can give a molecule a false barrier to landing. The model has only the film's own surface and buries free carbon only where a quantity says so, so it can miss the decomposition that ends a real window. It assumes that by-products never return, so that an uphill cycle can run, that a dose of Si or B limits itself, and that just one layer of a compound film can react in a cycle, and mixes freely. It also assumes that H and a co-reactant's own species don't crowd the precursor's, though in DFT's layers they do. Many windows rest on that, so a note gives rev-vdW-DF2's value with shared crowding where it differs. Each cycle has its own list of steps, whose choice can change a carbon-bearing precursor's growth hundreds of times, and decide whether there is any. A full layer can jam, since a step's products need their whole size in it, which can give a false lack of growth. Growth can be very sensitive to those sizes: making one residue 7% smaller cut one cycle's a hundredfold, and giving fragments that differ only in H their own sizes, in place of one, moved some onsets by over 200 K, in several functionals alike. Growth counts as the film's where it's near its composition, the precursor doesn't go on depositing with its residues, and no one foreign solid stays favoured, with over one atom a nm² of its foreign elements on the face, through all the doses (in unlimited growth, the precursor's) of the last cycle, or of most of the last ones where they swing. One usually is after some dose, so a real film may be impure. Growth doesn't count as self-limited where a longer dose of the precursor, or of a co-reactant with Al or Zn, was found to raise the deposit steeply, to several layers. All four functionals put every checked deposition from a halide, a carbonyl or RuO4 too far uphill, by about half of its enthalpy's mean size, so a lack of growth, or etching, may be false even where they agree. This model missed our pass mark against published processes (70% of each outcome right, and temperatures within 50 K, better than guessing their median and 75% in order). So did an earlier version, whose cases guided its changes. It ran at its own doses, on flat faces, and is fitted to no case, but wasn't built blind to any. Growth counted, self-limited or not, at any temperature that the paper tried, unless one foreign solid stayed favoured. The figures are rev-vdW-DF2's. Its new cases are too few for a pass. Of 6 processes that grew the metal, it grew it in 3, but all of those are just old cases with one more dose. In 6 that grew an oxide or a nitride, it grew no metal, but nothing else either. For 7 precursors, its temperatures of decomposition were a mean 219 K from the published ones (42% of the absolute temperature; +162 K with its sign), or 120 K (23%; +40 K) if their carbon can become graphite, against 85 K for guessing their median. Many of the published ones are only upper bounds, and one is disputed. On the old cases, which are no test of the changes, it grew the metal in 19 of the 24 that did (RPBE in 4, and rev-vdW-DF2 in 2 if every adsorbate crowds every other), and wrongly in 3 of the 11 that didn't. It was off by 78 K (16%; +58 K) in 18 lowest reported temperatures of growth, against 47 K for guessing, and by 267 K (50%; +255 K) in 8 of decomposition, or 126 K (24%; +37 K) with graphite, against 86 K. Temperatures outside 50 to 650 °C count as those ends, and without graphite 9 of the 15 precursors didn't decompose below 650 °C. Most of the processes that grew the metal burn the ligands of Ru, Rh or Ir, and none confirms the model's growth from a chloride, or of a silicide or an aluminide. The model also missed our pass mark on published processes for Co, Cu, Ni, Pt, W and four nitrides, with no silicide or aluminide among them. They were listed beforehand, but the model was then changed after runs on closely related cycles, and a few weren't calculated. In rev-vdW-DF2 it grew the metal in 13 of 15 that did (7 if every adsorbate crowds every other, and 4 in RPBE), though two of those were only a Cu precursor's own decomposition. The count stayed at 13 until more of nitrogen's steps were added, which made it 14, but that came after these results had been seen, so the gain is no test. It grew the metal in just 2 of 12 more that had been set aside as poorer tests. It grew a conducting nitride in 2 of 10 that did, and only from 450 °C. Of 28 that gave an oxide, another nitride or nothing, it wrongly grew the conductor in 11 (4 with that crowding), and nothing in 14. With O₂ or O₃ as the only co-reactant, all 12 processes of Co, Cu, Ni and W really gave oxides, but it gave the metal in 7. It was off by a mean 122 K (23% of the absolute temperature; +89 K with its sign) in 11 lowest reported temperatures of growth, most of all on the nitrides, against 79 K for guessing their median. In 11 temperatures of decomposition, many only bounds and none on Cu or Ni, it was off by 264 K (51%; +264 K), or 135 K (26%; +84 K) with graphite, against 66 K. Those figures count as 650 °C the 2 that didn't grow below that, and the 7 that didn't decompose (1 with graphite)."], "members": [{"member": "Mo(110)", "note": "Near or below the simulated amounts of O*, DFT's layers rebuild the face or react, so their saturation is unsure, and a real face may go on reacting.", "rev-vdW-DF2": 0.0, "r²SCAN+rVV10": 0.0, "optB88-vdW": 0.0, "RPBE": 0.0}, {"member": "Mo(111)", "note": "MoO3 leaves as fast as its vapour pressure in the model allows at 625 to 650 °C in rev-vdW-DF2. That rate is an upper bound, and the pressure can be several powers of ten off, so any etching, onset or end of growth there is unsure. In rev-vdW-DF2 at 325 to 650 °C the cycles leave over 1.5 units of adsorbed oxide on each nm². Its crowding is from DFT's layers, which from 5 or 6 units a nm² are two storeys of linked oxide, so a real face may go on oxidising. Those curves are unsure among O*, and any oxyhalides keep their footprints. Near or below the simulated amounts of Cl*, DFT's layers rebuild the face or react, so their saturation is unsure, and a real face may go on reacting.", "rev-vdW-DF2": 0.0, "r²SCAN+rVV10": 0.0, "optB88-vdW": 0.0, "RPBE": 0.0}, {"member": "Mo(321)", "note": "In the model all sites are alike, and each fragment and top has the best place that was found, so on this face every site can act as the step's edge, and the terraces have no paths of their own. Up to 400 °C the film is etched as MoOCl3 in only some functionals (225 to 400 °C in RPBE), so that may be their error. Up to 400 °C the film is etched as MoO2Cl2 in only some functionals (200 °C in RPBE), so that may be their error. Near or below the simulated amounts of O*, DFT's layers rebuild the face or react, so their saturation is unsure, and a real face may go on reacting.", "rev-vdW-DF2": 0.0, "r²SCAN+rVV10": 0.0, "optB88-vdW": 0.0, "RPBE": 0.0}], "agreement": {"margin": 25.0, "all methods but RPBE": {"on_each_member's_sign": {"agree": 0, "disagree": 0, "too_close_to_tell": 3}, "on_each_pair's_order": {"agree": 0, "disagree": 0, "too_close_to_tell": 3}}, "all methods": {"on_each_member's_sign": {"agree": 0, "disagree": 0, "too_close_to_tell": 3}, "on_each_pair's_order": {"agree": 0, "disagree": 0, "too_close_to_tell": 3}}, "r²SCAN+rVV10 against rev-vdW-DF2": {"on_each_member's_sign": {"agree": 0, "disagree": 0, "too_close_to_tell": 3}, "on_each_pair's_order": {"agree": 0, "disagree": 0, "too_close_to_tell": 3}, "mean_difference": 0.0, "mean_absolute_difference_as_percent_of_the_mean_size": null, "mean_absolute_difference_in_changes_between_members_as_percent_of_their_mean_size": null}, "optB88-vdW against rev-vdW-DF2": {"on_each_member's_sign": {"agree": 0, "disagree": 0, "too_close_to_tell": 3}, "on_each_pair's_order": {"agree": 0, "disagree": 0, "too_close_to_tell": 3}, "mean_difference": 0.0, "mean_absolute_difference_as_percent_of_the_mean_size": null, "mean_absolute_difference_in_changes_between_members_as_percent_of_their_mean_size": null}, "RPBE against rev-vdW-DF2": {"on_each_member's_sign": {"agree": 0, "disagree": 0, "too_close_to_tell": 3}, "on_each_pair's_order": {"agree": 0, "disagree": 0, "too_close_to_tell": 3}, "mean_difference": 0.0, "mean_absolute_difference_as_percent_of_the_mean_size": null, "mean_absolute_difference_in_changes_between_members_as_percent_of_their_mean_size": null}}}]}